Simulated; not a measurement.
{"series": "Ordered monolayers: O–H* + R–SiMe₂(NMe₂) → O–SiMe₂R* + HNMe₂; 4H-SiC(0001), with one OH on each top Si atom; 2.44 molecules per nm²", "what_changes": "the tail", "about": "These values are gathered from the members' own records, and the series may have further members that aren't given here. A pair of members is compared in the methods that have both. The methods disagree on it if two put it in opposite orders, each by more than any stated margin, and it's otherwise too close to tell if one is within that margin. Signs are counted likewise. A percentage is null where the mean size is within the margin. Agreement between methods doesn't show that they're right.", "quantities": [{"quantity": "the energy of the equation, per molecule, in eV", "methods_and_checks": ["Plane-wave PAW DFT in VASP 6.6.1, at 0 K with no vibrations. rev-vdW-DF2 relaxed the structures, and r²SCAN+rVV10, optB88-vdW and BEEF-vdW are single points on those. These calculations missed our marks against measured monolayers, as their changes of work function are off by 69 to 87%, mostly too negative, and their energies are unchecked. A second, harder search of 55 random layers found a packing over 0.1 eV lower for 3 of them, by up to 0.3 eV (16%). It moved their changes of work function, which depend strongly on the packing, by about 0.14 eV (12%) on average, and by up to 1.6 eV."], "members": [{"member": "R = ethyl", "note": "This layer is overcrowded: in rev-vdW-DF2 that of 2.04 per nm², at -0.42 eV a molecule, is lower even per area.", "rev-vdW-DF2": -0.16, "r²SCAN+rVV10": -0.27, "optB88-vdW": -0.35, "BEEF-vdW": 0.08}, {"member": "R = butyl", "note": "This layer is overcrowded: in rev-vdW-DF2 that of 2.04 per nm², at -0.48 eV a molecule, is lower even per area.", "rev-vdW-DF2": -0.29, "r²SCAN+rVV10": -0.41, "optB88-vdW": -0.56, "BEEF-vdW": -0.05}, {"member": "R = 1H,1H,2H,2H-perfluorohexyl", "note": "This layer is overcrowded: in rev-vdW-DF2 that of 2.04 per nm², at -0.68 eV a molecule, is lower even per area.", "rev-vdW-DF2": -0.46, "r²SCAN+rVV10": -0.59, "optB88-vdW": -0.81, "BEEF-vdW": -0.28}, {"member": "R = pentafluorophenyl", "note": "This layer is overcrowded: in rev-vdW-DF2 that of 2.04 per nm², at -0.14 eV a molecule, is lower even per area.", "rev-vdW-DF2": 0.34, "r²SCAN+rVV10": 0.18, "optB88-vdW": 0.04, "BEEF-vdW": 0.67}, {"member": "R = phenyl", "note": "This layer is overcrowded: in rev-vdW-DF2 that of 2.04 per nm², at -0.48 eV a molecule, is lower even per area.", "rev-vdW-DF2": 0.05, "r²SCAN+rVV10": -0.03, "optB88-vdW": -0.2, "BEEF-vdW": 0.35}, {"member": "R = benzyl", "note": "This layer is overcrowded: in rev-vdW-DF2 that of 2.04 per nm², at -0.49 eV a molecule, is lower even per area.", "rev-vdW-DF2": -0.3, "r²SCAN+rVV10": -0.41, "optB88-vdW": -0.55, "BEEF-vdW": -0.03}, {"member": "R = octyl", "note": "This layer is overcrowded: in rev-vdW-DF2 that of 2.04 per nm², at -0.73 eV a molecule, is lower even per area.", "rev-vdW-DF2": -0.48, "r²SCAN+rVV10": -0.59, "optB88-vdW": -0.85, "BEEF-vdW": -0.21}, {"member": "R = 1H,1H,2H,2H-perfluorodecyl", "note": "This layer is overcrowded: in rev-vdW-DF2 that of 2.04 per nm², at -0.91 eV a molecule, is lower even per area.", "rev-vdW-DF2": -0.67, "r²SCAN+rVV10": -0.9, "optB88-vdW": -1.25, "BEEF-vdW": -0.64}, {"member": "R = 11-aminoundecyl", "note": "This layer is overcrowded: in rev-vdW-DF2 that of 2.04 per nm², at -1.06 eV a molecule, is lower even per area.", "rev-vdW-DF2": -0.81, "r²SCAN+rVV10": -0.93, "optB88-vdW": -1.33, "BEEF-vdW": -0.44}, {"member": "R = 11-hydroxyundecyl", "rev-vdW-DF2": -0.85, "r²SCAN+rVV10": -0.96, "optB88-vdW": -1.36, "BEEF-vdW": -0.48}, {"member": "R = undec-10-enyl", "note": "This layer is overcrowded: in rev-vdW-DF2 that of 2.04 per nm², at -0.88 eV a molecule, is lower even per area.", "rev-vdW-DF2": -0.71, "r²SCAN+rVV10": -0.8, "optB88-vdW": -1.19, "BEEF-vdW": -0.38}, {"member": "R = undecyl", "note": "This layer is overcrowded: in rev-vdW-DF2 that of 2.04 per nm², at -0.91 eV a molecule, is lower even per area.", "rev-vdW-DF2": -0.75, "r²SCAN+rVV10": -0.86, "optB88-vdW": -1.24, "BEEF-vdW": -0.43}, {"member": "R = 12,12,12-trifluorododecyl", "rev-vdW-DF2": -0.9, "r²SCAN+rVV10": -1.04, "optB88-vdW": -1.46, "BEEF-vdW": -0.58}, {"member": "R = biphenyl-4-yl", "note": "This layer is overcrowded: in rev-vdW-DF2 that of 2.04 per nm², at -0.69 eV a molecule, is lower even per area.", "rev-vdW-DF2": -0.31, "r²SCAN+rVV10": -0.41, "optB88-vdW": -0.7, "BEEF-vdW": 0.06}, {"member": "R = dodecyl", "note": "This layer is overcrowded: in rev-vdW-DF2 that of 2.04 per nm², at -1.07 eV a molecule, is lower even per area.", "rev-vdW-DF2": -0.83, "r²SCAN+rVV10": -0.93, "optB88-vdW": -1.35, "BEEF-vdW": -0.5}, {"member": "R = octadecyl", "rev-vdW-DF2": -1.33, "r²SCAN+rVV10": -1.44, "optB88-vdW": -2.06, "BEEF-vdW": -0.87}], "agreement": {"margin": 0.1, "all methods": {"on_each_member's_sign": {"agree": 10, "disagree": 1, "too_close_to_tell": 5}, "on_each_pair's_order": {"agree": 96, "disagree": 4, "too_close_to_tell": 20}}, "r²SCAN+rVV10 against rev-vdW-DF2": {"on_each_member's_sign": {"agree": 15, "disagree": 0, "too_close_to_tell": 1}, "on_each_pair's_order": {"agree": 100, "disagree": 0, "too_close_to_tell": 20}, "mean_difference": -0.121, "mean_absolute_difference_as_percent_of_the_mean_size": 20.9, "mean_absolute_difference_in_changes_between_members_as_percent_of_their_mean_size": 7.1}, "optB88-vdW against rev-vdW-DF2": {"on_each_member's_sign": {"agree": 14, "disagree": 0, "too_close_to_tell": 2}, "on_each_pair's_order": {"agree": 101, "disagree": 0, "too_close_to_tell": 19}, "mean_difference": -0.423, "mean_absolute_difference_as_percent_of_the_mean_size": 73.2, "mean_absolute_difference_in_changes_between_members_as_percent_of_their_mean_size": 36.8}, "BEEF-vdW against rev-vdW-DF2": {"on_each_member's_sign": {"agree": 11, "disagree": 0, "too_close_to_tell": 5}, "on_each_pair's_order": {"agree": 96, "disagree": 3, "too_close_to_tell": 21}, "mean_difference": 0.296, "mean_absolute_difference_as_percent_of_the_mean_size": 51.2, "mean_absolute_difference_in_changes_between_members_as_percent_of_their_mean_size": 21.8}}}, {"quantity": "the change of work function, in eV", "methods_and_checks": ["Plane-wave PAW DFT in VASP 6.6.1, at 0 K with no vibrations. rev-vdW-DF2 relaxed the structures, and r²SCAN+rVV10, optB88-vdW and BEEF-vdW are single points on those. These calculations missed our marks against measured monolayers, as their changes of work function are off by 69 to 87%, mostly too negative, and their energies are unchecked. A second, harder search of 55 random layers found a packing over 0.1 eV lower for 3 of them, by up to 0.3 eV (16%). It moved their changes of work function, which depend strongly on the packing, by about 0.14 eV (12%) on average, and by up to 1.6 eV."], "members": [{"member": "R = ethyl", "note": "This layer is overcrowded: in rev-vdW-DF2 that of 2.04 per nm², at -0.42 eV a molecule, is lower even per area.", "rev-vdW-DF2": -0.42, "r²SCAN+rVV10": -0.39, "optB88-vdW": -0.41, "BEEF-vdW": -0.4}, {"member": "R = butyl", "note": "This layer is overcrowded: in rev-vdW-DF2 that of 2.04 per nm², at -0.48 eV a molecule, is lower even per area.", "rev-vdW-DF2": -0.51, "r²SCAN+rVV10": -0.48, "optB88-vdW": -0.5, "BEEF-vdW": -0.49}, {"member": "R = 1H,1H,2H,2H-perfluorohexyl", "note": "This layer is overcrowded: in rev-vdW-DF2 that of 2.04 per nm², at -0.68 eV a molecule, is lower even per area.", "rev-vdW-DF2": 0.67, "r²SCAN+rVV10": 0.71, "optB88-vdW": 0.68, "BEEF-vdW": 0.69}, {"member": "R = pentafluorophenyl", "note": "This layer is overcrowded: in rev-vdW-DF2 that of 2.04 per nm², at -0.14 eV a molecule, is lower even per area.", "rev-vdW-DF2": 0.54, "r²SCAN+rVV10": 0.55, "optB88-vdW": 0.55, "BEEF-vdW": 0.57}, {"member": "R = phenyl", "note": "This layer is overcrowded: in rev-vdW-DF2 that of 2.04 per nm², at -0.48 eV a molecule, is lower even per area.", "rev-vdW-DF2": -0.43, "r²SCAN+rVV10": -0.41, "optB88-vdW": -0.43, "BEEF-vdW": -0.41}, {"member": "R = benzyl", "note": "This layer is overcrowded: in rev-vdW-DF2 that of 2.04 per nm², at -0.49 eV a molecule, is lower even per area.", "rev-vdW-DF2": -0.06, "r²SCAN+rVV10": -0.03, "optB88-vdW": -0.06, "BEEF-vdW": -0.04}, {"member": "R = octyl", "note": "This layer is overcrowded: in rev-vdW-DF2 that of 2.04 per nm², at -0.73 eV a molecule, is lower even per area.", "rev-vdW-DF2": -0.44, "r²SCAN+rVV10": -0.42, "optB88-vdW": -0.44, "BEEF-vdW": -0.43}, {"member": "R = 1H,1H,2H,2H-perfluorodecyl", "note": "This layer is overcrowded: in rev-vdW-DF2 that of 2.04 per nm², at -0.91 eV a molecule, is lower even per area.", "rev-vdW-DF2": 0.21, "r²SCAN+rVV10": 0.24, "optB88-vdW": 0.21, "BEEF-vdW": 0.22}, {"member": "R = 11-aminoundecyl", "note": "This layer is overcrowded: in rev-vdW-DF2 that of 2.04 per nm², at -1.06 eV a molecule, is lower even per area.", "rev-vdW-DF2": 0.33, "r²SCAN+rVV10": 0.35, "optB88-vdW": 0.34, "BEEF-vdW": 0.34}, {"member": "R = 11-hydroxyundecyl", "rev-vdW-DF2": 0.35, "r²SCAN+rVV10": 0.37, "optB88-vdW": 0.36, "BEEF-vdW": 0.37}, {"member": "R = undec-10-enyl", "note": "This layer is overcrowded: in rev-vdW-DF2 that of 2.04 per nm², at -0.88 eV a molecule, is lower even per area.", "rev-vdW-DF2": -0.26, "r²SCAN+rVV10": -0.24, "optB88-vdW": -0.26, "BEEF-vdW": -0.25}, {"member": "R = undecyl", "note": "This layer is overcrowded: in rev-vdW-DF2 that of 2.04 per nm², at -0.91 eV a molecule, is lower even per area.", "rev-vdW-DF2": -0.49, "r²SCAN+rVV10": -0.46, "optB88-vdW": -0.48, "BEEF-vdW": -0.47}, {"member": "R = 12,12,12-trifluorododecyl", "rev-vdW-DF2": 0.23, "r²SCAN+rVV10": 0.27, "optB88-vdW": 0.24, "BEEF-vdW": 0.24}, {"member": "R = biphenyl-4-yl", "note": "This layer is overcrowded: in rev-vdW-DF2 that of 2.04 per nm², at -0.69 eV a molecule, is lower even per area.", "rev-vdW-DF2": -0.32, "r²SCAN+rVV10": -0.3, "optB88-vdW": -0.32, "BEEF-vdW": -0.3}, {"member": "R = dodecyl", "note": "This layer is overcrowded: in rev-vdW-DF2 that of 2.04 per nm², at -1.07 eV a molecule, is lower even per area.", "rev-vdW-DF2": -0.45, "r²SCAN+rVV10": -0.42, "optB88-vdW": -0.44, "BEEF-vdW": -0.43}, {"member": "R = octadecyl", "rev-vdW-DF2": -0.45, "r²SCAN+rVV10": -0.43, "optB88-vdW": -0.45, "BEEF-vdW": -0.44}], "agreement": {"margin": 0.3, "all methods": {"on_each_member's_sign": {"agree": 11, "disagree": 0, "too_close_to_tell": 5}, "on_each_pair's_order": {"agree": 70, "disagree": 0, "too_close_to_tell": 50}}, "r²SCAN+rVV10 against rev-vdW-DF2": {"on_each_member's_sign": {"agree": 11, "disagree": 0, "too_close_to_tell": 5}, "on_each_pair's_order": {"agree": 70, "disagree": 0, "too_close_to_tell": 50}, "mean_difference": 0.0256, "mean_absolute_difference_as_percent_of_the_mean_size": 6.7, "mean_absolute_difference_in_changes_between_members_as_percent_of_their_mean_size": 1.9}, "optB88-vdW against rev-vdW-DF2": {"on_each_member's_sign": {"agree": 12, "disagree": 0, "too_close_to_tell": 4}, "on_each_pair's_order": {"agree": 71, "disagree": 0, "too_close_to_tell": 49}, "mean_difference": 0.00563, "mean_absolute_difference_as_percent_of_the_mean_size": 1.5, "mean_absolute_difference_in_changes_between_members_as_percent_of_their_mean_size": 1.1}, "BEEF-vdW against rev-vdW-DF2": {"on_each_member's_sign": {"agree": 11, "disagree": 0, "too_close_to_tell": 5}, "on_each_pair's_order": {"agree": 71, "disagree": 0, "too_close_to_tell": 49}, "mean_difference": 0.0169, "mean_absolute_difference_as_percent_of_the_mean_size": 4.4, "mean_absolute_difference_in_changes_between_members_as_percent_of_their_mean_size": 1.3}}}]}